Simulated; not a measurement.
{"property": "nucleation of a metal on a surface: a small cluster, flat against heaped", "metal": "Cu", "atoms": 4, "substrate": "Si(100)-(2×1), with one H on each dimer atom", "series": ["Cu clusters on Si(100)-(2×1), with one H on each dimer atom, by the number of atoms", "Clusters of 4 atoms on Si(100)-(2×1), with one H on each dimer atom, by the metal", "Clusters of 4 Cu atoms, by the substrate"], "slab": "The slab was cut from the bulk crystal, with 7 atomic layers and an H-capped back. The lowest 2 layers and their H are held. Its cell has 80 atoms. This is the flat monohydride, whereas a wafer that was last cleaned in HF is rougher and richer in H.", "method": "Plane-wave PAW DFT, with a dipole correction, a 2×2 k-mesh shifted off Γ and 0.03 eV of Gaussian smearing, from which the energies are extrapolated to none. r²SCAN+rVV10 (cutoff 510 eV) chose the structures. PBEsol (510 eV) and rev-vdW-DF2 (510 eV) relaxed those again wherever they give a value, with no wider search. All are on r²SCAN+rVV10's lattice. HSE06+D3(BJ) (510 eV) gives single points on r²SCAN+rVV10's structures. In the DFT code each final energy had a search for lower electronic states with collinear spins, which doesn't try every magnetic order. There is no spin–orbit, zero-point or thermal term, and no vibrations were calculated. The free atom is in each method's lowest state, which needn't be the real atom's.", "search": "The learned potentials PET-MAD-S v1.6.0 and PET-OMat-S v1.0.0 (with D3) and a third one relaxed 522 random, grown and altered starts, some of them as deep as the lone adatom, and any that split or came within 4.3 Å of its periodic image was dropped. r²SCAN+rVV10 at 450 eV on a 1×1 k-mesh shifted off Γ began to relax 40 of their low structures, and went on with 13, of which 6 had the full settings. A potential also chose some of the relaxations' steps, but every structure here ends on DFT's own forces (at most 0.06 eV/Å, or 0.08 in the other relaxed methods). PBEsol's values for the heaped cluster of 4 are from another structure, which another search had chosen, and which is 0.05 eV lower in that method.", "definitions": "A cluster is heaped if an atom sits on top of others, or stands over 1.2 Å above one and clearly further from the slab, so an upright one counts. Any other is called flat, and can be tilted, puckered or even three-dimensional. Either may be a saddle. One under which a bond of the slab has parted counts apart, as reacted. Reactions, alloying and defects weren't searched for. But for their difference, the energies are of the lower of flat and heaped, and a positive binding is a gain.", "known_errors": "This method missed our own marks against measurements. In r²SCAN+rVV10, dimers' binding on metals had a median error of 47% (0.09 eV; always guessing the measured median gives 34%), too strong in 6 of 14, with the right sign in 10 of 11 changes over 0.1 eV. Lone atoms' binding, nearly all on metals, had a median error of 26% (0.53 eV; always guessing the measured median gives 15%), too strong in 21 of 26, with the right sign in 48 of 62 changes over 0.1 eV. Whether the flat cluster of six is the lower gave the observed wetting in 50 of 59 pairs, and wrongly said 'wets' in 9 and 'does not wet' in 0, while guessing that metals alone are wetted gets 50. No nitride, silica or passivated face was among these. A search of twice the effort from another seed, on 25 random pairs of this sort, ended over 0.1 eV lower for 8 of 129 structures and as much higher for 1 (by at most 1.2 eV, or 11% of that one's binding against free atoms). It found 6 forms that the first hadn't, and missed 3. With a denser mesh (and a metal one layer thicker) or a wider sheet, the binding per atom of 12 clusters of four against free atoms moved by at most 0.09 eV (2%). Heaped less flat moved by at most 0.11 eV (10% of its mean size), but for one case whose new search missed the lowest heap, by 2.0 eV.", "doubts": ["Some of these results are doubtful; see the notes after them."], "note": "Its flat form's atoms differ in height by 1.3 Å, so that form isn't a level layer.", "energies_eV": {"heaped less flat, for the whole cluster (positive if flat is lower)": {"r²SCAN+rVV10": 0.16, "PBEsol": 0.03, "rev-vdW-DF2": 0.12, "HSE06+D3(BJ)": 0.04}, "binding per atom, against lone adatoms": {"r²SCAN+rVV10": 0.54, "PBEsol": 0.39, "rev-vdW-DF2": 0.59, "HSE06+D3(BJ)": 0.57}, "binding of the last atom, against a lone adatom": {"r²SCAN+rVV10": 0.95, "PBEsol": 0.71, "rev-vdW-DF2": 1.01}, "energy per atom over the bulk metal": {"r²SCAN+rVV10": 1.35, "PBEsol": 1.15, "rev-vdW-DF2": 1.23}, "binding per atom, against free atoms": {"r²SCAN+rVV10": 2.78, "PBEsol": 2.92, "rev-vdW-DF2": 2.37, "HSE06+D3(BJ)": 2.31}, "binding against two clusters, of 2 and 2 atoms": {"r²SCAN+rVV10": 0.95, "PBEsol": 0.97, "rev-vdW-DF2": 0.72, "HSE06+D3(BJ)": 0.8}}, "agreement_on_the_sign": {"heaped less flat, for the whole cluster (positive if flat is lower)": "too close to tell, as a value is within 0.05 eV of zero", "binding per atom, against lone adatoms": "all 4 methods agree"}, "reacted_over_the_lowest_intact_in_r²SCAN+rVV10_eV": -0.94, "structures_in_r²SCAN+rVV10": {"surface_cell_ang": [[10.87, 0.0], [0.0, 10.87]], "flat": {"shape": "three-dimensional", "raised_atoms": 0, "distances_between_neighbours_ang": [2.28, 2.37, 2.37, 2.47, 2.47], "each_atom's_nearest_in_the_slab_ang": ["H 1.67, Si 2.25, Si 2.56", "H 1.67, Si 2.25, Si 2.58", "Si 2.37, Si 2.37, Si 2.46", "Si 2.42, Si 2.42, Si 2.43"], "heights_over_the_clean_slab's_highest_atom_but_H_ang": [1.05, 1.05, -0.05, -0.24], "largest_move_of_a_slab_atom_but_H_ang": 0.31, "bader_charge_e": -0.13, "atoms'_Hirshfeld_moments_muB": [0.0, 0.0, 0.0, 0.0], "moment_of_the_cell_muB": 0.0, "highest_filled_and_lowest_empty_level_on_the_mesh_from_the_vacuum_eV": [-4.07, -3.65], "binding_within_the_cluster_lifted_off_and_frozen_eV": 6.11, "binding_of_that_frozen_cluster_to_the_slab_eV": 5.01, "distance_to_its_periodic_image_ang": 8.7, "atoms_from_its_middle_ang": ["Cu 0.81 -0.81 0.59", "Cu -0.80 0.81 0.60", "Cu -1.25 -1.25 -0.50", "Cu 1.25 1.25 -0.69"], "nearest_slab_atoms_ang": ["H -1.22 2.35 1.08", "H 2.35 -1.21 1.08", "Si 2.68 -1.48 -0.46", "Si -1.48 2.68 -0.46", "Si 0.64 -2.26 -1.51", "Si -2.26 0.65 -1.52", "Si 3.34 0.46 -1.62", "Si 0.45 3.34 -1.62", "Si 1.87 1.87 -2.96", "Si -0.81 -0.81 -2.89", "Si -4.12 -0.30 -0.39", "Si -0.30 -4.12 -0.39", "H -3.85 -0.69 1.02", "H -0.69 -3.85 1.02"]}, "heaped": {"shape": "planar", "raised_atoms": 1, "distances_between_neighbours_ang": [2.31, 2.32, 2.39, 2.46], "each_atom's_nearest_in_the_slab_ang": ["Si 2.36, Si 2.42, Si 2.43", "Si 2.35, Si 2.41, Si 2.45", "Si 2.40, Si 2.41, Si 2.50, Si 2.59, Si 2.69", "H 1.67, Si 2.28"], "heights_over_the_clean_slab's_highest_atom_but_H_ang": [-0.52, -0.03, -0.7, 1.03], "largest_move_of_a_slab_atom_but_H_ang": 0.28, "bader_charge_e": -0.31, "atoms'_Hirshfeld_moments_muB": [0.0, 0.0, 0.0, 0.0], "moment_of_the_cell_muB": 0.0, "highest_filled_and_lowest_empty_level_on_the_mesh_from_the_vacuum_eV": [-4.32, -3.66], "binding_within_the_cluster_lifted_off_and_frozen_eV": 6.12, "binding_of_that_frozen_cluster_to_the_slab_eV": 4.85, "distance_to_its_periodic_image_ang": 7.7, "atoms_from_its_middle_ang": ["Cu -1.89 -1.96 -0.47", "Cu -0.21 -0.43 0.02", "Cu 1.79 0.83 -0.64", "Cu 0.31 1.55 1.09"], "nearest_slab_atoms_ang": ["H -0.31 3.03 1.56", "Si -0.66 3.32 0.02", "Si 1.51 -1.61 -1.07", "Si -2.73 -2.80 -2.50", "Si 3.37 -0.78 0.18", "Si 4.14 1.15 -1.09", "Si -0.06 -0.11 -2.36", "Si -4.14 -1.35 -1.16", "Si -1.29 -4.21 -1.15", "Si -1.48 1.37 -1.05", "Si 2.62 2.56 -2.38", "Si 0.52 -3.37 0.14", "Si -3.31 0.47 0.13", "H 3.07 -0.52 1.62", "H -3.05 0.13 1.56", "H 0.21 -3.12 1.57", "Si 1.28 1.23 -3.82", "Si 1.24 4.07 -1.16"]}, "reacted": {"shape": "planar", "distances_between_neighbours_ang": [2.31, 2.31, 2.4, 2.41], "each_atom's_nearest_in_the_slab_ang": ["H 1.65, Si 2.37", "H 1.64, H 1.72, Si 2.34, Si 2.36, Si 2.51", "H 1.88, Si 2.38, Si 2.46", "H 1.75, Si 2.36, Si 2.39, Si 2.52"], "heights_over_the_clean_slab's_highest_atom_but_H_ang": [1.49, 1.03, 0.93, 0.92], "slab_bonds_parted": {"H–Si": 1}, "largest_move_of_a_slab_atom_but_H_ang": 0.22, "bader_charge_e": 0.36, "atoms'_Hirshfeld_moments_muB": [0.0, 0.0, 0.0, 0.0], "moment_of_the_cell_muB": 0.0, "highest_filled_and_lowest_empty_level_on_the_mesh_from_the_vacuum_eV": [-4.73, -3.73], "distance_to_its_periodic_image_ang": 6.4, "atoms_from_its_middle_ang": ["Cu 0.30 0.31 0.39", "Cu 2.44 1.07 -0.06", "Cu -2.03 0.32 -0.16", "Cu -0.71 -1.70 -0.17"], "nearest_slab_atoms_ang": ["H 1.12 1.71 0.68", "H 3.94 1.80 0.31", "H -1.30 -3.28 0.27", "H -1.83 2.11 0.35", "Si 4.46 1.50 -1.17", "Si 0.00 -2.04 -2.40", "Si 2.59 0.53 -2.36", "Si 1.65 -1.17 -0.88", "Si -2.90 0.74 -2.34", "Si -0.97 -3.85 -1.17", "H -4.29 -0.47 0.33", "Si -2.07 2.60 -1.09", "Si -4.69 -0.18 -1.09"]}}, "states_in_HSE06+D3(BJ)": {"flat": {"moment_of_the_cell_muB": 0.0, "highest_filled_and_lowest_empty_level_on_the_mesh_from_the_vacuum_eV": [-3.99, -3.44]}, "heaped": {"moment_of_the_cell_muB": 0.0, "highest_filled_and_lowest_empty_level_on_the_mesh_from_the_vacuum_eV": [-4.27, -3.46]}, "clean slab": {"band_edges_from_the_vacuum_on_a_2x2_mesh_through_Gamma_eV": [-5.43, -3.59]}, "D3's_part_of_heaped_less_flat_which_can_jump_with_coordination_eV": -0.15}, "lone_adatom": {"binding_against_the_free_atom_eV": {"r²SCAN+rVV10": 2.24, "PBEsol": 2.53, "rev-vdW-DF2": 1.79, "HSE06+D3(BJ)": 1.74}, "in_r²SCAN+rVV10": {"each_atom's_nearest_in_the_slab_ang": ["Si 2.39, Si 2.39, Si 2.43, Si 2.43, Si 2.43, Si 2.67"], "heights_over_the_clean_slab's_highest_atom_but_H_ang": [-1.26], "largest_move_of_a_slab_atom_but_H_ang": 0.06, "bader_charge_e": -0.05, "atoms'_Hirshfeld_moments_muB": [0.2], "moment_of_the_cell_muB": 1.0, "highest_filled_and_lowest_empty_level_on_the_mesh_from_the_vacuum_eV": [-3.79, -3.64]}}, "free_atom's_unpaired_electrons": {"r²SCAN+rVV10": 1.0, "PBEsol": 1.0, "rev-vdW-DF2": 1.0, "HSE06+D3(BJ)": 1.0}, "bulk_metal_cohesive_energy_eV": {"r²SCAN+rVV10": 4.14, "PBEsol": 4.08, "rev-vdW-DF2": 3.6}, "clean_slab_in_r²SCAN+rVV10": {"band_edges_from_the_vacuum_on_a_2x2_mesh_through_Gamma_eV": [-5.19, -3.77]}, "other_runs": "Those of the lone adatom, the clean slab and the other references are in this pair's record of two atoms, and each smaller cluster's in its own.", "notes_on_the_results": {"doubts": ["The lone adatom lies 1.3 Å below the slab's highest atom but H, and so in the surface or a hollow of it.", "An atom of the heaped cluster lies 0.7 Å below the slab's highest atom but H, and so in the surface or a hollow of it.", "In r²SCAN+rVV10 the lone adatom has sunk into the surface, while 2 of the 4 atoms of the cluster that the energies use lie over 1.5 Å higher. So its bindings against lone adatoms include the cost of bringing those up, and don't say how atoms bind when they meet on top of the surface.", "With 3 and 4 Cu a reacted structure lies lower in r²SCAN+rVV10, so the intact ones that the energies use are only metastable."]}, "run_times": ["relaxations with a learned potential, and not DFT, 5 runs (84 atoms): 1 to 14 s each on one shared H100.", "search for a cluster's structures on the learned potential PET-MAD-S v1.6.0 (84 atoms): 551 s on 8 vCPUs (AMD EPYC).", "search for a cluster's structures on the learned potential PET-OMat-S v1.0.0 (84 atoms): 426 s on 8 vCPUs (AMD EPYC).", "r²SCAN+rVV10 points of a first look at a cluster, in the DFT code, 9 runs (84 atoms): 65 to 151 s each on 8 vCPUs (AMD EPYC, Intel Xeon).", "r²SCAN+rVV10 points of a first look at a cluster (first steps chosen on PET-MAD-S v1.6.0, corrected to them), in the DFT code, 10 runs (84 atoms): 72 to 318 s each on 8 vCPUs (AMD EPYC, Intel Xeon).", "r²SCAN+rVV10 points of a first look at a cluster (first steps chosen on PET-OMat-S v1.0.0, corrected to them), in the DFT code, 12 runs (84 atoms): 65 to 301 s each on 8 vCPUs (AMD EPYC, Intel Xeon).", "r²SCAN+rVV10 points that relax a cluster, in the DFT code, 5 runs (84 atoms): 49 to 223 s each on 8 vCPUs (AMD EPYC, Intel Xeon).", "r²SCAN+rVV10 points that relax a cluster (first steps chosen on PET-OMat-S v1.0.0, corrected to them), in the DFT code, 3 runs (84 atoms): 22 to 54 s each on 8 vCPUs (AMD EPYC, Intel Xeon).", "r²SCAN+rVV10 points that relax a cluster (first steps chosen on PET-MAD-S v1.6.0, corrected to them), in the DFT code (84 atoms): 81 s on 8 vCPUs (Intel Xeon).", "r²SCAN+rVV10 points that relax a cluster, with the search for lower states (first steps chosen on PET-OMat-S v1.0.0, corrected to them), in the DFT code, 2 runs (84 atoms): 279 to 403 s each on 16 vCPUs (Intel Xeon).", "r²SCAN+rVV10 points that relax a cluster, with the search for lower states, in the DFT code, 2 runs (84 atoms): 161 to 307 s each on 16 vCPUs (AMD EPYC, Intel Xeon).", "r²SCAN+rVV10 points that relax a cluster, with the search for lower states (first steps chosen on PET-MAD-S v1.6.0, corrected to them), in the DFT code (84 atoms): 368 s on 16 vCPUs (Intel Xeon).", "search for a cluster's structures at the lone adatom's depth, on the learned potential PET-MAD-S v1.6.0, 2 runs (84 atoms): 172 to 176 s each on 16 vCPUs (Intel Xeon).", "search for a cluster's structures at the lone adatom's depth, on the learned potential PET-OMat-S v1.0.0, 2 runs (84 atoms): 91 to 141 s each on 16 vCPUs (AMD EPYC, Intel Xeon).", "r²SCAN+rVV10 points of a first look at a cluster (first steps chosen on PET-MAD-S v1.6.0, corrected to them), in the DFT code, 4 runs (84 atoms): 17 to 28 s each on one H100.", "r²SCAN+rVV10 points of a first look at a cluster (first steps chosen on PET-OMat-S v1.0.0, corrected to them), in the DFT code, 4 runs (84 atoms): 16 to 24 s each on one H100.", "r²SCAN+rVV10 points that relax a cluster (first steps chosen on PET-OMat-S v1.0.0, corrected to them), in the DFT code (84 atoms): 18 s on one H100.", "r²SCAN+rVV10 points that relax a cluster (first steps chosen on PET-MAD-S v1.6.0, corrected to them), in the DFT code, 2 runs (84 atoms): 21 to 27 s each on one H100.", "r²SCAN+rVV10 points that relax a cluster, with the search for lower states (first steps chosen on PET-MAD-S v1.6.0, corrected to them), in the DFT code (84 atoms): 40 s on one H100.", "PBEsol points that relax a cluster, with the search for lower states, in the DFT code (84 atoms): 74 s on 16 vCPUs (AMD EPYC).", "rev-vdW-DF2 points that relax a cluster, with the search for lower states, in the DFT code (84 atoms): 162 s on 16 vCPUs (AMD EPYC).", "HSE06+D3(BJ) single point of a cluster on its slab, with the search for lower states, in the DFT code (84 atoms): 34 s on one H200.", "r²SCAN+rVV10 single points of a cluster lifted off its slab, with the search for lower states, in the DFT code (4 atoms): 204 s on 8 vCPUs (Intel Xeon).", "PBEsol points that relax a cluster, with the search for lower states (first steps chosen on PET-MAD-S v1.6.0, corrected to them), in the DFT code (84 atoms): 25 s on one H100.", "rev-vdW-DF2 points that relax a cluster, with the search for lower states (first steps chosen on PET-MAD-S v1.6.0, corrected to them), in the DFT code (84 atoms): 47 s on one H100.", "HSE06+D3(BJ) single point of a cluster on its slab, with the search for lower states, in the DFT code (84 atoms): 42 s on one H100.", "r²SCAN+rVV10 single points of a cluster lifted off its slab, with the search for lower states, in the DFT code (4 atoms): 12 s on one H100.", "r²SCAN+rVV10 points that relax a cluster, with the search for lower states, in the DFT code, 2 runs (84 atoms): 21 to 81 s each on one H100."]}